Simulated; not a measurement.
{"reaction": "Al(CH3CH(CH3)O)(CH3)2 + Si2H6 → AlH(CH3CH(CH3)O)(CH3) + CH3SiH2SiH3", "what": "Exchange of ligands in the gas: CH3 on Al changes places with H on the Si of Si2H6.", "abbreviations": {"CH3CH(CH3)O": "isopropoxide"}, "about": "One reaction of two uncharged molecules in the gas. The first is a precursor for atomic layer or chemical vapour deposition, a fragment of one or the product of its earlier exchanges, and the other a co-reactant, etchant, by-product or radical that it may meet. Such reactions run where doses overlap, and are only analogues of those on a surface. The reaction was listed by rule, so the same pair may react faster in another way, and its molecules may never have been made. Each is taken as a monomer, though some, such as BH3 and many of Al's, dimerise. Formulas show which atoms are joined, and no multiple bonds.", "method": {"program": "PySCF 2.15.1, in Gaussian basis sets with density fitting. Elements beyond Kr have scalar-relativistic core potentials, and lighter ones no relativity.", "search": "The learned potential OrbMol-v2 searched each molecule's shapes, conformers and spins. It sought the path from random guesses with the bonds half made, and by drawing the free molecules together, and followed each saddle down on both sides. Isomers of one complex are taken to interconvert freely.", "structures": "The lowest few forms of each molecule and the lowest path's saddles were relaxed in ωB97X-D3(BJ), in def2-TZVP with def2-SVP on C and H. So were that path's intermediates, and the reactants' complex and the deepest one where the potential binds them by over 34 kJ/mol, in one whole spin. That functional also gave the harmonic vibrations (by finite differences), the dipoles, the Mayer bond orders and the Hirshfeld charges, whose free atoms are spherical, spin-restricted Hartree–Fock ones.", "energies": "Single points on those structures in def2-TZVPD, with no counterpoise correction. ωB97M-V is the main method, and each molecule has the spin that is lowest in it. Open shells are unrestricted, and so is a singlet saddle, pair's complex or molecule with a partly filled d shell, where ωB97X-D3(BJ) finds that lower. Those states were tested for stability only in that functional, from which the others start. The d⁰ molecules of Cr, Ru and Os were tested too, unless a doubt says otherwise, but are taken as open shells only where all four functionals prefer that by 8 kJ/mol or more, since exact exchange favours it. Other singlet molecules are restricted and untested. r²SCAN has no exact exchange, and usually puts barriers too low. Spin–orbit coupling is left out, but for the levels of free O, OH and halogen atoms, which are from separate first-order PBE0 runs in our DFT code.", "CCSD(T)": "On restricted Hartree–Fock orbitals with a frozen core, in def2-TZVPP, plus MP2's change on going to def2-QZVPP. It isn't extrapolated to a complete basis. Transition metals' outer s and p shells, and the d shells of Ga to Br and In to I, are correlated in these valence bases with no counterpoise correction, which overbinds their saddles and complexes (by up to 26 kJ/mol, or 39%, in a few tests in MP2).", "thermal_terms": "Ideal gases at 1 bar, of rigid rotors with unscaled harmonic vibrations, each in one conformer. The entropy of modes under about 100 cm⁻¹ is damped by Grimme's formula. All the methods share these terms.", "rates": "Transition-state theory from the free reactants over each saddle, with Eckart's tunnelling. That is in series with their meeting, as hard spheres 5 Å across, and with the products' parting, by detailed balance with such a meeting (or for a single product, with its falling apart at kT/h). They're forward rates, in the limit of high pressure, with any complex in a steady state. An error of 10 kJ/mol changes one eightfold at 300 °C. The shared entropies' error can be tenfold too, and isn't in the spread."}, "known_errors": ["Against measurements on small molecules, ωB97M-V missed three of our five marks. Its reaction enthalpies are off by 7 kJ/mol on average (8%) in 27 cases with no transition metal, which passed, and by 20 (24%) in 14 with one, which missed. Its 16 rates of abstraction are off threefold on average, which passed. Its 12 other rates are off twentyfold, and their changes between like cases by 106%, which missed. The worst are its only two of transition metals: Ti(NMe2)4 with NH3 is ten million times too slow, for no known reason, and Fe(CO)4 with H2, which changes spin, 20,000 times too fast. Its 20 activation energies are off by 7 kJ/mol (42%), which missed. In that order CCSD(T), which lacks that Ti case, is off by 6%, 16%, elevenfold, eightfold and 21%. Four more cases have no calculated rate. Nearly all the rates are of silanes and germanes, and none is of Mo, W, Ru, Rh or Ir, nor of an exchange between centres, a silylation, an addition to an oxo or a transfer of O.", "In 47 random cases with a rate, most of them small, a separate search from other random starts gave one over ten times higher in 1 (2%), by 300,000 times, and over ten times lower in 2.", "DFT refines only the potential's lowest saddle for a stage, unless that fails. "], "molecules": {"Al(CH3CH(CH3)O)(CH3)2": {"spin": "singlet", "reacting_bonds": ["Al–C 1.95 Å, order 1.08"], "charges_e": ["Al +0.61"], "dipole_D": 0.99, "symmetry_number": 1}, "Si2H6": {"spin": "singlet", "reacting_bonds": ["Si–H 1.49 Å, order 0.95"], "charges_e": ["Si +0.20"], "dipole_D": 0.0, "symmetry_number": 6}, "AlH(CH3CH(CH3)O)(CH3)": {"spin": "singlet", "reacting_bonds": ["Al–H 1.59 Å, order 0.96"], "charges_e": ["Al +0.58"], "dipole_D": 0.26, "symmetry_number": 1}, "CH3SiH2SiH3": {"spin": "singlet", "reacting_bonds": ["Si–C 1.88 Å, order 1.11"], "charges_e": ["Si +0.23"], "dipole_D": 0.92, "symmetry_number": 1}}, "reaction_enthalpy_at_298_K_kJ_mol": {"ωB97M-V": 5.5, "PW6B95-D3(BJ)": 5.3, "PBE0-D3(BJ)": 4.6, "r²SCAN-D4": 6.7, "CCSD(T)": 6.0, "range": "2.1 kJ/mol, of values near zero", "signs": "agree"}, "of_which_zero_point_kJ_mol": 1.5, "reaction_entropy_at_298_K_J_mol_K": -1.0, "ωB97M-V_reaction_free_energy_at_1_bar_kJ_mol": {"100 °C": 5.7, "200 °C": 5.5, "300 °C": 5.3, "400 °C": 5.1}, "paths": [{"whole_spin": "singlet", "tries": 208, "path": "The lowest found. A lower one may exist.", "stages": [{"saddle_between": "the reactants' complex and the products' complex, by descents on the potential, whose saddle is like this one", "imaginary_mode_cm-1": "349i", "enthalpy_over_the_free_reactants_at_298_K_kJ_mol": {"ωB97M-V": 98.0, "PW6B95-D3(BJ)": 85.7, "PBE0-D3(BJ)": 83.5, "r²SCAN-D4": 85.8, "range": "14.5 kJ/mol, 16% of their mean size", "signs": "agree"}, "of_which_zero_point_kJ_mol": 11.4, "entropy_at_298_K_J_mol_K": -204.4, "parting": ["Al–C 2.08 Å, order 0.63", "Si–H 1.70 Å, order 0.43"], "forming": ["Al–H 1.66 Å, order 0.47", "Si–C 2.22 Å, order 0.56"], "other_bonds_between_the_two": ["Al–Si 2.59 Å, order 0.29"], "charge_on_the_first_reactants_atoms_e": 0.07, "structure_Å": "Al 0.00 0.00 0.00; C -0.82 -1.03 1.61; H -1.68 -0.67 1.00; H -0.92 -0.52 2.58; H -1.02 -2.10 1.72; C -0.43 1.89 0.13; H -1.50 2.07 -0.07; H -0.21 2.29 1.13; H 0.14 2.50 -0.60; C -1.22 -0.44 -3.46; H -2.09 -1.08 -3.26; H -1.46 0.59 -3.14; H -1.02 -0.43 -4.54; C 0.00 -0.96 -2.68; H 0.23 -1.98 -3.04; C 1.23 -0.08 -2.91; H 1.51 -0.06 -3.97; H 2.09 -0.47 -2.34; H 1.03 0.95 -2.59; O -0.32 -1.05 -1.31; Si 1.55 -3.21 0.06; H 0.23 -3.83 -0.22; H 2.43 -4.26 0.65; H 2.18 -2.75 -1.21; Si 1.35 -1.50 1.62; H 0.92 -2.10 2.93; H 1.57 -0.23 0.51; H 2.70 -1.00 2.04"}]}], "rates": {"°C": [100, 200, 300, 400], "log10_rate_constant_cm3_per_molecule_and_s": {"ωB97M-V": [-30.8, -27.7, -25.7, -24.2], "PW6B95-D3(BJ)": [-29.0, -26.3, -24.5, -23.3], "PBE0-D3(BJ)": [-28.7, -26.1, -24.3, -23.1], "r²SCAN-D4": [-29.1, -26.3, -24.6, -23.3], "range": [2.1, 1.6, 1.4, 1.1]}, "ωB97M-V_log10_chance_per_collision": [-21.3, -18.3, -16.3, -14.9], "ωB97M-V_limited_at_300_°C_by": "a saddle", "ωB97M-V_tunnelling_factor_at_the_highest_saddle": [1.1, 1.1, 1.0, 1.0]}, "run_times": ["search over shapes, conformers and spins, with the learned potential OrbMol-v2, 4 runs (8 to 20 atoms): 12 to 70 s each on 4 vCPUs (AMD EPYC, Intel Xeon).", "ωB97X-D3(BJ) relaxations and vibrations, and single points in four functionals, in PySCF, 2 runs (17 to 20 atoms): 554 to 726 s each on 8 vCPUs (AMD EPYC).", "ωB97X-D3(BJ) relaxations and vibrations, and single points in four functionals, in PySCF, 2 runs (8 to 11 atoms): 60 to 149 s each on 4 vCPUs (AMD EPYC).", "search for a reaction's path, with the learned potential OrbMol-v2, 2 runs (28 atoms): 1,496 to 1,940 s each on 16 vCPUs (AMD EPYC).", "ωB97X-D3(BJ) saddle search and vibrations, and single points in four functionals, in PySCF (28 atoms): 1,655 s on 16 vCPUs (AMD EPYC).", "CCSD(T) in a triple-zeta basis, and MP2 in that and a quadruple-zeta one, in PySCF, 2 runs (17 to 20 atoms): 1,003 to 2,099 s each on 16 vCPUs (AMD EPYC, Intel Xeon).", "CCSD(T) in a triple-zeta basis, and MP2 in that and a quadruple-zeta one, in PySCF (8 atoms): 59 s on 4 vCPUs (AMD EPYC).", "CCSD(T) in a triple-zeta basis, and MP2 in that and a quadruple-zeta one, in PySCF (11 atoms): 127 s on 8 vCPUs (AMD EPYC)."]}